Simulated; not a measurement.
{"series": "The cleavage of 4H-SiC", "what_changes": "the plane", "about": "These values are gathered from the members' own records, and the series may have further members that aren't given here. A pair of members is compared in the methods that have both. The methods disagree on it if two put it in opposite orders, each by more than any stated margin, and it's otherwise too close to tell if one is within that margin. Signs are counted likewise. A percentage is null where the mean size is within the margin. Agreement between methods doesn't show that they're right.", "quantities": [{"quantity": "the lowest relaxed work of separation, in J/m²", "methods_and_checks": ["The work of separation is the energy to part the crystal at a cut, per unit area, and so is the sum of the two new faces' energies. The rigid one moves the two sides apart with no atom relaxed, and the traction is its slope with the opening. r²SCAN relaxed a member in VASP 6.6.1 (a patched build), and any other functional is a single point on its structures, strained to its own lattice but for HSE06 and r²SCAN+rVV10. On the cases calculated so far, the main method missed its check against published measurements, most of them taken from abstracts or at second hand: Griffith's toughness was off by 31% (0.18 MPa√m) at the median of 37 measured planes of brittle crystals, and too low in 25, and the order was right in 92% of the pairs whose measurements differ by over 30%. The plane of lowest toughness was one that is seen to cleave most readily in 36 of 47 crystals."], "members": [{"member": "(0 0 0 1)", "note": "The cut's two faces differ, and charge or a field can pass between them through so thin a slab. The work may then depend on its thickness.", "r2SCAN": 6.99, "PBEsol": 7.4, "r2SCAN+rVV10": 7.44, "HSE06": 7.22}, {"member": "(1 0 -1 0)", "note": "From either of two starts, a single point for PBEsol's value kept under half the moments of the state that it repeats, so it may be another magnetic state's.", "r2SCAN": 6.39, "PBEsol": 6.19, "r2SCAN+rVV10": 6.85, "HSE06": 6.58}, {"member": "(1 0 -1 1)", "note": "The narrow slab's relaxation reaches its held middle, whose bonds changed by up to 1.8% and whose forces reach 0.7 eV/Å. So a thicker slab may give a lower work. The cut's two faces differ, and charge or a field can pass between them through so thin a slab. The work may then depend on its thickness. The wider slab's relaxation reaches its held middle, whose bonds changed by up to 1.3% and whose forces reach 0.6 eV/Å. So a thicker slab may give a lower work.", "r2SCAN": 6.36, "PBEsol": 6.25, "r2SCAN+rVV10": 6.83, "HSE06": 6.41}, {"member": "(0 1 -1 2)", "note": "No wider cell was searched. From either of two starts, a single point for PBEsol's value kept under half the moments of the state that it repeats, so it may be another magnetic state's. The clean slab's relaxation reaches its held middle, whose bonds changed by up to 1.5% and whose forces reach 0.6 eV/Å. So a thicker slab may give a lower work. The cut's two faces differ, and charge or a field can pass between them through so thin a slab. The work may then depend on its thickness.", "r2SCAN": 6.89, "PBEsol": 6.71, "r2SCAN+rVV10": 7.36, "HSE06": 6.93}, {"member": "(1 0 -1 4)", "note": "No wider cell was searched. From either of two starts, a single point for PBEsol's value kept under half the moments of the state that it repeats, so it may be another magnetic state's. HSE06 ended with another total moment than r²SCAN's, so its value may be another state's. The clean slab's relaxation reaches its held middle, whose bonds changed by up to 1.5% and whose forces reach 0.5 eV/Å. So a thicker slab may give a lower work. The cut's two faces differ, and charge or a field can pass between them through so thin a slab. The work may then depend on its thickness. The rigid cut has no gap, as is usual for a polar cut, whose work may be much lower with a stepped cut in a larger cell than was searched.", "r2SCAN": 6.73, "PBEsol": 6.58, "r2SCAN+rVV10": 7.2, "HSE06": 6.75}, {"member": "(1 1 -2 0)", "note": "No wider cell was searched.", "r2SCAN": 6.09, "PBEsol": 5.99, "r2SCAN+rVV10": 6.56, "HSE06": 6.13}, {"member": "(1 1 -2 2)", "note": "No wider cell was searched. A trial of moments didn't converge, so a lower magnetic state may have been missed. From either of two starts, a single point for PBEsol's value kept under half the moments of the state that it repeats, so it may be another magnetic state's. The clean slab's relaxation reaches its held middle, whose bonds changed by up to 1.2% and whose forces reach 0.5 eV/Å. So a thicker slab may give a lower work. The cut's two faces differ, and charge or a field can pass between them through so thin a slab. The work may then depend on its thickness.", "r2SCAN": 7.12, "PBEsol": 6.84, "r2SCAN+rVV10": 7.6, "HSE06": 7.16}], "agreement": {"margin": 0.03, "all methods": {"on_each_member's_sign": {"agree": 7, "disagree": 0}, "on_each_pair's_order": {"agree": 19, "disagree": 2}}, "PBEsol against r2SCAN": {"on_each_member's_sign": {"agree": 7, "disagree": 0}, "on_each_pair's_order": {"agree": 19, "disagree": 1, "too_close_to_tell": 1}, "mean_difference": -0.0871, "mean_absolute_difference_as_percent_of_the_mean_size": 3.1, "mean_absolute_difference_in_changes_between_members_as_percent_of_their_mean_size": 48.2}, "r2SCAN+rVV10 against r2SCAN": {"on_each_member's_sign": {"agree": 7, "disagree": 0}, "on_each_pair's_order": {"agree": 20, "disagree": 0, "too_close_to_tell": 1}, "mean_difference": 0.467, "mean_absolute_difference_as_percent_of_the_mean_size": 7.0, "mean_absolute_difference_in_changes_between_members_as_percent_of_their_mean_size": 2.3}, "HSE06 against r2SCAN": {"on_each_member's_sign": {"agree": 7, "disagree": 0}, "on_each_pair's_order": {"agree": 19, "disagree": 1, "too_close_to_tell": 1}, "mean_difference": 0.0871, "mean_absolute_difference_as_percent_of_the_mean_size": 1.3, "mean_absolute_difference_in_changes_between_members_as_percent_of_their_mean_size": 19.4}}}, {"quantity": "the rigid work of separation, in J/m²", "methods_and_checks": ["The work of separation is the energy to part the crystal at a cut, per unit area, and so is the sum of the two new faces' energies. The rigid one moves the two sides apart with no atom relaxed, and the traction is its slope with the opening. r²SCAN relaxed a member in VASP 6.6.1 (a patched build), and any other functional is a single point on its structures, strained to its own lattice but for HSE06 and r²SCAN+rVV10. On the cases calculated so far, the main method missed its check against published measurements, most of them taken from abstracts or at second hand: Griffith's toughness was off by 31% (0.18 MPa√m) at the median of 37 measured planes of brittle crystals, and too low in 25, and the order was right in 92% of the pairs whose measurements differ by over 30%. The plane of lowest toughness was one that is seen to cleave most readily in 36 of 47 crystals."], "members": [{"member": "(0 0 0 1)", "note": "The cut's two faces differ, and charge or a field can pass between them through so thin a slab. The work may then depend on its thickness.", "r2SCAN": 7.5, "PBEsol": 7.9, "r2SCAN+rVV10": 7.95}, {"member": "(1 0 -1 0)", "note": "From either of two starts, a single point for PBEsol's value kept under half the moments of the state that it repeats, so it may be another magnetic state's.", "r2SCAN": 7.58, "PBEsol": 7.34, "r2SCAN+rVV10": 8.03}, {"member": "(1 0 -1 1)", "note": "The narrow slab's relaxation reaches its held middle, whose bonds changed by up to 1.8% and whose forces reach 0.7 eV/Å. So a thicker slab may give a lower work. The cut's two faces differ, and charge or a field can pass between them through so thin a slab. The work may then depend on its thickness. The wider slab's relaxation reaches its held middle, whose bonds changed by up to 1.3% and whose forces reach 0.6 eV/Å. So a thicker slab may give a lower work.", "r2SCAN": 8.26, "PBEsol": 8.32, "r2SCAN+rVV10": 8.71}, {"member": "(0 1 -1 2)", "note": "No wider cell was searched. From either of two starts, a single point for PBEsol's value kept under half the moments of the state that it repeats, so it may be another magnetic state's. The clean slab's relaxation reaches its held middle, whose bonds changed by up to 1.5% and whose forces reach 0.6 eV/Å. So a thicker slab may give a lower work. The cut's two faces differ, and charge or a field can pass between them through so thin a slab. The work may then depend on its thickness.", "r2SCAN": 8.92, "PBEsol": 8.82, "r2SCAN+rVV10": 9.39}, {"member": "(1 0 -1 4)", "note": "No wider cell was searched. From either of two starts, a single point for PBEsol's value kept under half the moments of the state that it repeats, so it may be another magnetic state's. HSE06 ended with another total moment than r²SCAN's, so its value may be another state's. The clean slab's relaxation reaches its held middle, whose bonds changed by up to 1.5% and whose forces reach 0.5 eV/Å. So a thicker slab may give a lower work. The cut's two faces differ, and charge or a field can pass between them through so thin a slab. The work may then depend on its thickness. The rigid cut has no gap, as is usual for a polar cut, whose work may be much lower with a stepped cut in a larger cell than was searched.", "r2SCAN": 9.41, "PBEsol": 9.32, "r2SCAN+rVV10": 9.92}, {"member": "(1 1 -2 0)", "note": "No wider cell was searched.", "r2SCAN": 7.66, "PBEsol": 7.38, "r2SCAN+rVV10": 8.1}, {"member": "(1 1 -2 2)", "note": "No wider cell was searched. A trial of moments didn't converge, so a lower magnetic state may have been missed. From either of two starts, a single point for PBEsol's value kept under half the moments of the state that it repeats, so it may be another magnetic state's. The clean slab's relaxation reaches its held middle, whose bonds changed by up to 1.2% and whose forces reach 0.5 eV/Å. So a thicker slab may give a lower work. The cut's two faces differ, and charge or a field can pass between them through so thin a slab. The work may then depend on its thickness.", "r2SCAN": 9.14, "PBEsol": 8.95, "r2SCAN+rVV10": 9.59}], "agreement": {"margin": 0.03, "all methods": {"on_each_member's_sign": {"agree": 7, "disagree": 0}, "on_each_pair's_order": {"agree": 19, "disagree": 2}}, "PBEsol against r2SCAN": {"on_each_member's_sign": {"agree": 7, "disagree": 0}, "on_each_pair's_order": {"agree": 19, "disagree": 2}, "mean_difference": -0.0629, "mean_absolute_difference_as_percent_of_the_mean_size": 2.3, "mean_absolute_difference_in_changes_between_members_as_percent_of_their_mean_size": 27.1}, "r2SCAN+rVV10 against r2SCAN": {"on_each_member's_sign": {"agree": 7, "disagree": 0}, "on_each_pair's_order": {"agree": 21, "disagree": 0}, "mean_difference": 0.46, "mean_absolute_difference_as_percent_of_the_mean_size": 5.5, "mean_absolute_difference_in_changes_between_members_as_percent_of_their_mean_size": 2.5}}}, {"quantity": "the peak of the rigid traction, in GPa", "methods_and_checks": ["The work of separation is the energy to part the crystal at a cut, per unit area, and so is the sum of the two new faces' energies. The rigid one moves the two sides apart with no atom relaxed, and the traction is its slope with the opening. r²SCAN relaxed a member in VASP 6.6.1 (a patched build), and any other functional is a single point on its structures, strained to its own lattice but for HSE06 and r²SCAN+rVV10. On the cases calculated so far, the main method missed its check against published measurements, most of them taken from abstracts or at second hand: Griffith's toughness was off by 31% (0.18 MPa√m) at the median of 37 measured planes of brittle crystals, and too low in 25, and the order was right in 92% of the pairs whose measurements differ by over 30%. The plane of lowest toughness was one that is seen to cleave most readily in 36 of 47 crystals."], "members": [{"member": "(0 0 0 1)", "note": "The cut's two faces differ, and charge or a field can pass between them through so thin a slab. The work may then depend on its thickness.", "r2SCAN": 57.3, "PBEsol": 55.6, "r2SCAN+rVV10": 58.2}, {"member": "(1 0 -1 0)", "note": "From either of two starts, a single point for PBEsol's value kept under half the moments of the state that it repeats, so it may be another magnetic state's.", "r2SCAN": 56.3, "PBEsol": 54.5, "r2SCAN+rVV10": 57.2}, {"member": "(1 0 -1 1)", "note": "The narrow slab's relaxation reaches its held middle, whose bonds changed by up to 1.8% and whose forces reach 0.7 eV/Å. So a thicker slab may give a lower work. The cut's two faces differ, and charge or a field can pass between them through so thin a slab. The work may then depend on its thickness. The wider slab's relaxation reaches its held middle, whose bonds changed by up to 1.3% and whose forces reach 0.6 eV/Å. So a thicker slab may give a lower work.", "r2SCAN": 65.1, "PBEsol": 62.5, "r2SCAN+rVV10": 65.9}, {"member": "(0 1 -1 2)", "note": "No wider cell was searched. From either of two starts, a single point for PBEsol's value kept under half the moments of the state that it repeats, so it may be another magnetic state's. The clean slab's relaxation reaches its held middle, whose bonds changed by up to 1.5% and whose forces reach 0.6 eV/Å. So a thicker slab may give a lower work. The cut's two faces differ, and charge or a field can pass between them through so thin a slab. The work may then depend on its thickness.", "r2SCAN": 70.8, "PBEsol": 67.7, "r2SCAN+rVV10": 71.5}, {"member": "(1 0 -1 4)", "note": "No wider cell was searched. From either of two starts, a single point for PBEsol's value kept under half the moments of the state that it repeats, so it may be another magnetic state's. HSE06 ended with another total moment than r²SCAN's, so its value may be another state's. The clean slab's relaxation reaches its held middle, whose bonds changed by up to 1.5% and whose forces reach 0.5 eV/Å. So a thicker slab may give a lower work. The cut's two faces differ, and charge or a field can pass between them through so thin a slab. The work may then depend on its thickness. The rigid cut has no gap, as is usual for a polar cut, whose work may be much lower with a stepped cut in a larger cell than was searched.", "r2SCAN": 74.7, "PBEsol": 71.3, "r2SCAN+rVV10": 75.4}, {"member": "(1 1 -2 0)", "note": "No wider cell was searched.", "r2SCAN": 58.1, "PBEsol": 56.0, "r2SCAN+rVV10": 58.8}, {"member": "(1 1 -2 2)", "note": "No wider cell was searched. A trial of moments didn't converge, so a lower magnetic state may have been missed. From either of two starts, a single point for PBEsol's value kept under half the moments of the state that it repeats, so it may be another magnetic state's. The clean slab's relaxation reaches its held middle, whose bonds changed by up to 1.2% and whose forces reach 0.5 eV/Å. So a thicker slab may give a lower work. The cut's two faces differ, and charge or a field can pass between them through so thin a slab. The work may then depend on its thickness.", "r2SCAN": 70.4, "PBEsol": 67.2, "r2SCAN+rVV10": 71.1}], "agreement": {"margin": 0.3, "all methods": {"on_each_member's_sign": {"agree": 7, "disagree": 0}, "on_each_pair's_order": {"agree": 21, "disagree": 0}}, "PBEsol against r2SCAN": {"on_each_member's_sign": {"agree": 7, "disagree": 0}, "on_each_pair's_order": {"agree": 21, "disagree": 0}, "mean_difference": -2.56, "mean_absolute_difference_as_percent_of_the_mean_size": 4.0, "mean_absolute_difference_in_changes_between_members_as_percent_of_their_mean_size": 9.4}, "r2SCAN+rVV10 against r2SCAN": {"on_each_member's_sign": {"agree": 7, "disagree": 0}, "on_each_pair's_order": {"agree": 21, "disagree": 0}, "mean_difference": 0.771, "mean_absolute_difference_as_percent_of_the_mean_size": 1.2, "mean_absolute_difference_in_changes_between_members_as_percent_of_their_mean_size": 1.2}}}, {"quantity": "Griffith's toughness at its least, in MPa√m", "methods_and_checks": ["The work of separation is the energy to part the crystal at a cut, per unit area, and so is the sum of the two new faces' energies. The rigid one moves the two sides apart with no atom relaxed, and the traction is its slope with the opening. r²SCAN relaxed a member in VASP 6.6.1 (a patched build), and any other functional is a single point on its structures, strained to its own lattice but for HSE06 and r²SCAN+rVV10. On the cases calculated so far, the main method missed its check against published measurements, most of them taken from abstracts or at second hand: Griffith's toughness was off by 31% (0.18 MPa√m) at the median of 37 measured planes of brittle crystals, and too low in 25, and the order was right in 92% of the pairs whose measurements differ by over 30%. The plane of lowest toughness was one that is seen to cleave most readily in 36 of 47 crystals."], "members": [{"member": "(0 0 0 1)", "note": "The cut's two faces differ, and charge or a field can pass between them through so thin a slab. The work may then depend on its thickness.", "r2SCAN": 1.87}, {"member": "(1 0 -1 0)", "note": "From either of two starts, a single point for PBEsol's value kept under half the moments of the state that it repeats, so it may be another magnetic state's.", "r2SCAN": 1.75}, {"member": "(1 0 -1 1)", "note": "The narrow slab's relaxation reaches its held middle, whose bonds changed by up to 1.8% and whose forces reach 0.7 eV/Å. So a thicker slab may give a lower work. The cut's two faces differ, and charge or a field can pass between them through so thin a slab. The work may then depend on its thickness. The wider slab's relaxation reaches its held middle, whose bonds changed by up to 1.3% and whose forces reach 0.6 eV/Å. So a thicker slab may give a lower work.", "r2SCAN": 1.75}, {"member": "(0 1 -1 2)", "note": "No wider cell was searched. From either of two starts, a single point for PBEsol's value kept under half the moments of the state that it repeats, so it may be another magnetic state's. The clean slab's relaxation reaches its held middle, whose bonds changed by up to 1.5% and whose forces reach 0.6 eV/Å. So a thicker slab may give a lower work. The cut's two faces differ, and charge or a field can pass between them through so thin a slab. The work may then depend on its thickness.", "r2SCAN": 1.81}, {"member": "(1 0 -1 4)", "note": "No wider cell was searched. From either of two starts, a single point for PBEsol's value kept under half the moments of the state that it repeats, so it may be another magnetic state's. HSE06 ended with another total moment than r²SCAN's, so its value may be another state's. The clean slab's relaxation reaches its held middle, whose bonds changed by up to 1.5% and whose forces reach 0.5 eV/Å. So a thicker slab may give a lower work. The cut's two faces differ, and charge or a field can pass between them through so thin a slab. The work may then depend on its thickness. The rigid cut has no gap, as is usual for a polar cut, whose work may be much lower with a stepped cut in a larger cell than was searched.", "r2SCAN": 1.76}, {"member": "(1 1 -2 0)", "note": "No wider cell was searched.", "r2SCAN": 1.71}, {"member": "(1 1 -2 2)", "note": "No wider cell was searched. A trial of moments didn't converge, so a lower magnetic state may have been missed. From either of two starts, a single point for PBEsol's value kept under half the moments of the state that it repeats, so it may be another magnetic state's. The clean slab's relaxation reaches its held middle, whose bonds changed by up to 1.2% and whose forces reach 0.5 eV/Å. So a thicker slab may give a lower work. The cut's two faces differ, and charge or a field can pass between them through so thin a slab. The work may then depend on its thickness.", "r2SCAN": 1.85}]}]}